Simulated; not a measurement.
{"property": "cleavage", "host": "SrTiO3", "host_structure": "cubic perovskite", "plane": "(1 0 0)", "series": ["The cleavage of cubic perovskite SrTiO3", "The cleavage of cubic perovskite crystals on (1 0 0)"], "definition": "The work of separation is the energy to part the crystal at a cut, per unit area, and so is the sum of the two new faces' energies. The rigid one moves the two sides apart with no atom relaxed, and the traction is its slope with the opening. The cut is the one with the lowest relaxed work that was found in the plane's own cell, and the lowest work also counts any wider cell that was searched. Griffith's toughness is the stress intensity at which a sharp mode-I crack on this plane releases the lowest work, by anisotropic elasticity in plane strain. It is given as a range over the directions of the crack's front. It leaves out lattice trapping and plastic flow, so a ductile metal's real toughness is far higher. The z axis is the plane's normal, so a slab's upper face is (1 0 0).", "method": "r²SCAN in VASP 6.6.1 (a patched build), on 20 atoms that are 15.6 Å thick, in a cell of 3.91 × 3.91 Å, with about 12.5 Å of vacuum once they're apart. The learned potential PET-MAD ranked 4 cuts of the plane's own cell, and searched the lowest for other forms, in 64 relaxations from shakes and bursts of heat. It searched 2 doubled cells and the 2×2 one likewise, for reconstructions and stepped cuts, in 1270 more. r²SCAN then relaxed the starts that are listed, and every value and structure here is DFT's. No atom was added or removed, and a reconstruction of a longer period would be missed. Forms in which N or O pairs as in a molecule were left out, where there was any other. Proposed forms in which a layer peels off were left out, since in a metastable crystal they begin another phase. So were clean faces on which the search's heat or hard shakes had put an atom on another element's site, or sunk one metal below another, which takes diffusion. The slab's middle, with 5 of its atoms, was held as in the crystal. The rest was relaxed on 16 k-points, and the energy is on 32 k-points, with Gaussian smearing of 0.07 eV and, where its faces differ, a dipole correction. A relaxation had that only if the slab has a gap and its two vacuum levels differ by over 1 eV. The closed cell has the same points in the plane, and its cut was opened by lengthening its third vector. All values are from plane waves to 600 eV and the PAW datasets Sr_sv_GW, Ti_sv_GW and O_GW_new. Stresses were corrected for the basis's Pulay stress. Moments, parallel on each face, were tried on the atoms that lose bonds, in the rigid cut and in any low slab with a gap under 0.6 eV. A magnetic state is given if it's over 4 meV lower, so where moments are just setting in, a traction can be too high by a few per cent of the peak. PBEsol and r²SCAN+rVV10 repeated the key energies, and the traction at r²SCAN's peak, as single points on its structures, strained to their own lattices, but for r²SCAN+rVV10, which is on r²SCAN's. HSE06 repeated the relaxed work on the unstrained structures and 16 k-points, with r²SCAN's change to the finer mesh added. The other functionals had the starting moments of r²SCAN's magnetic states, and tried no others. Bader's charges are from critic2. Neighbours are listed out to 2.38 Å, or to 1.22 times the nearest one's distance if that is more, and gaps are those on the k-mesh. There is no spin–orbit coupling, zero-point motion or temperature.", "known_errors": "On the cases calculated so far, the main method missed its check against published measurements, most of them taken from abstracts or at second hand: Griffith's toughness was off by 31% (0.18 MPa√m) at the median of 37 measured planes of brittle crystals, and too low in 25, and the order was right in 92% of the pairs whose measurements differ by over 30%. The plane of lowest toughness was one that is seen to cleave most readily in 36 of 47 crystals. In a sample of planes, a finer k-mesh or a thicker slab moved the work by under 1%, but by 3% where a face reconstructs deeply. Single points in a second code, our DFT code, on the same structures gave most works within 2%, and all within about 4%. With dispersion a slab still attracts its images: twice the vacuum raised such functionals' works by up to 0.013 J/m², which is 3% of a layered crystal's. A harder search of the wider cells was then added wherever a wider form competes, except in metallic elements, but such a plane may have a still lower one. The traction is that of the cut of the lowest rigid work, and on the learned potential another cut's peak is over 10% lower in 4% of planes.", "doubts": ["The cut's two faces differ, and charge or a field can pass between them through so thin a slab. The work may then depend on its thickness.", "Some of these results are doubtful; see the notes after them."], "rigid_work_of_separation_J_per_m2": {"r2SCAN": 2.85, "PBEsol": 2.68, "r2SCAN+rVV10": 3.25}, "relaxed_work_of_separation_J_per_m2": {"r2SCAN": 2.45, "PBEsol": 2.28, "r2SCAN+rVV10": 2.85, "HSE06": 2.23}, "agreement_on_the_lowest_work": "The methods span 0.62 J/m², or 25% of their mean size.", "peak_traction_GPa": {"r2SCAN": 21.0, "PBEsol": 20.5, "r2SCAN+rVV10": 22.4}, "agreement_on_the_traction": "The methods span 1.9 GPa, or 9% of their mean size.", "opening_at_the_peak_r2SCAN_ang": 0.45, "cut": {"bonds_broken_in_the_cell": "1 Ti–O of 1.95 Å, 4 Sr–O of 2.76 Å", "outermost_atoms": "1 Sr + 1 O on the upper face and 1 Ti + 2 O on the lower", "gap_between_its_atomic_planes_ang": 1.95, "bonds_broken_per_nm2": 32.8, "rigid_work_per_broken_bond_r2SCAN_eV": 0.54}, "perfect_crystal_r2SCAN": {"space_group": "Pm-3m (221)", "conventional_cell_to_which_the_indices_refer": {"a_ang": 3.906}, "gap_eV": 2.25, "atoms": [{"element": "Ti", "neighbours_ang": "6 O at 1.953", "bader_charge_e": 2.33}, {"element": "O", "neighbours_ang": "2 Ti at 1.953", "bader_charge_e": -1.32}, {"element": "Sr", "neighbours_ang": "12 O at 2.762", "bader_charge_e": 1.62}]}, "rigid_opening_r2SCAN": {"columns": ["opening_ang", "energy_J_per_m2", "traction_GPa", "gap_eV"], "rows": ["0 | 0.0 | -0.13 | 2.24", "0.15 | 0.119 | 14.1 | 2.1", "0.3 | 0.382 | 19.8 | 1.95", "0.45 | 0.693 | 21.0 | 1.83", "0.6 | 1.003 | 20.1 | 1.74", "0.8 | 1.379 | 17.3 | 1.65", "1.05 | 1.762 | 13.4 | 1.58", "1.4 | 2.147 | 8.7 | 1.52", "1.9 | 2.467 | 4.4 | 1.53", "2.6 | 2.666 | 1.67 | 1.63", "3.6 | 2.758 | 0.38 | 1.7", "apart | 2.846 | – | 1.27"]}, "starts_on_the_coarser_mesh_r2SCAN": [{"start": "the rigid cut", "work_J_per_m2": 2.47}, {"start": "the potential's lowest", "work_J_per_m2": 2.45, "ended": "as the one given"}, {"start": "a shake of the best", "work_J_per_m2": 2.45}, {"start": "the potential's lowest", "cells": 2, "work_J_per_m2": 2.45}], "relaxed_slab_r2SCAN": {"slab_gap_eV": 1.13, "ionisation_energy_of_the_highest_filled_level_which_may_be_a_surface_state_eV": {"upper_face": 2.8, "lower_face": 5.55}, "outermost_atoms_of_the_upper_face": [{"element": "O", "depth_ang": 0.0, "moved_outwards_ang": 0.01, "moved_sideways_ang": 0.01, "neighbours_ang": "1 Ti at 1.904", "bader_charge_e": -1.38}, {"element": "Sr", "depth_ang": 0.21, "moved_outwards_ang": -0.2, "moved_sideways_ang": 0.0, "neighbours_ang": "4 O at 2.615, 3 O at 2.768, 1 O at 2.776", "bader_charge_e": 1.61}, {"element": "Ti", "depth_ang": 1.9, "moved_outwards_ang": 0.05, "moved_sideways_ang": 0.0, "neighbours_ang": "1 O at 1.904, 4 O at 1.954, 1 O at 2.014", "bader_charge_e": 2.31}, {"element": "O", "depth_ang": 1.95, "moved_outwards_ang": 0.01, "moved_sideways_ang": 0.01, "neighbours_ang": "2 Ti at 1.954", "bader_charge_e": -1.34}], "outermost_atoms_of_the_lower_face": [{"element": "O", "depth_ang": 0.0, "moved_outwards_ang": -0.02, "moved_sideways_ang": 0.06, "neighbours_ang": "1 Ti at 1.844, 1 Ti at 2.072", "bader_charge_e": -1.25}, {"element": "Ti", "depth_ang": 0.09, "moved_outwards_ang": -0.11, "moved_sideways_ang": 0.09, "neighbours_ang": "3 O at 1.845, 2 O at 2.072", "bader_charge_e": 2.27}, {"element": "Sr", "depth_ang": 1.82, "moved_outwards_ang": 0.12, "moved_sideways_ang": 0.05, "neighbours_ang": "2 O at 2.614, 1 O at 2.693, 2 O at 2.723, 2 O at 2.766, 2 O at 2.810, 1 O at 2.837, 2 O at 2.897", "bader_charge_e": 1.62}, {"element": "O", "depth_ang": 1.93, "moved_outwards_ang": 0.0, "moved_sideways_ang": 0.03, "neighbours_ang": "1 Ti at 1.845, 1 Ti at 1.979", "bader_charge_e": -1.28}], "structure": {"cell_ang": [[3.906, 0.0, 0.0], [0.0, 3.906, 0.0], [0.0, 0.0, 26.2]], "atoms_ang": ["Ti -2.017 -1.887 6.360", "O -1.910 -0.048 6.269", "O 0.050 -1.994 6.269", "Sr -0.032 0.034 8.085", "O -1.934 -1.970 8.201", "Ti -2.000 -1.904 10.178", "O -1.922 -0.023 10.164", "O 0.025 -1.983 10.164", "Sr 0.001 0.001 12.110", "O -1.952 -1.952 12.110", "Ti -1.952 -1.952 14.063", "O -1.952 0.001 14.063", "O 0.001 -1.952 14.063", "Sr 0.001 0.001 15.962", "O -1.950 -1.955 16.009", "Ti -1.952 -1.952 18.023", "O -1.947 -0.003 17.979", "O 0.005 -1.957 17.979", "Sr 0.002 0.000 19.718", "O -1.947 -1.957 19.927"]}}, "notes_on_the_results": {"doubts": ["In r²SCAN this structure is unstable, or nearly so, even with no load: its lowest phonon is 2.88i THz at Γ, and its stiffness's least eigenvalue 123 GPa. So the values are those of a crystal that may distort only as far as its cell and symmetry allow."]}, "run_times": ["r²SCAN relaxation of the crystal, in VASP (5 atoms): 111 s on 16 vCPUs (AMD EPYC).", "a search of cuts and their faces on the learned potential PET-MAD (20 atoms): 273 s on 16 vCPUs (AMD EPYC).", "r²SCAN relaxation of a slab, in VASP, 3 runs (20 atoms): 346 to 647 s each on 16 vCPUs (AMD EPYC).", "r²SCAN relaxation of a slab, from a shake, in VASP (20 atoms): 2,032 s on 16 vCPUs (AMD EPYC).", "r²SCAN single point of the closed cell, in VASP, 2 runs (20 atoms): 84 to 233 s each on 16 vCPUs (AMD EPYC).", "r²SCAN single point of a slab, in VASP, 4 runs (20 atoms): 266 to 622 s each on 16 vCPUs (AMD EPYC).", "r²SCAN single point of a partly opened cut, in VASP, 10 runs (20 atoms): 135 to 313 s each on 16 vCPUs (AMD EPYC).", "PBEsol relaxation of the crystal, in VASP (5 atoms): 20 s on 16 vCPUs (AMD EPYC).", "PBEsol single point of the closed cell, in VASP (20 atoms): 201 s on 16 vCPUs (AMD EPYC).", "PBEsol single point of a slab, in VASP, 2 runs (20 atoms): 998 to 1,402 s each on 16 vCPUs (AMD EPYC).", "PBEsol single point of a partly opened cut, in VASP (20 atoms): 165 s on 16 vCPUs (AMD EPYC).", "r²SCAN+rVV10 single point of the closed cell, in VASP (20 atoms): 171 s on 16 vCPUs (AMD EPYC).", "r²SCAN+rVV10 single point of a slab, in VASP, 2 runs (20 atoms): 308 to 563 s each on 16 vCPUs (AMD EPYC).", "r²SCAN+rVV10 single point of a partly opened cut, in VASP (20 atoms): 195 s on 16 vCPUs (AMD EPYC).", "HSE06 single point of the closed cell, in VASP (20 atoms): 2,008 s on 32 vCPUs (AMD EPYC).", "HSE06 single point of a slab, in VASP (20 atoms): 2,447 s on 32 vCPUs (Intel Xeon).", "a search of faces in a wider cell on the learned potential PET-MAD, 3 runs (40 to 80 atoms): 1,514 to 7,617 s each on 16 vCPUs (AMD EPYC, Intel Xeon).", "r²SCAN relaxation of a slab, in VASP, 2 runs (40 atoms): 918 to 1,535 s each on 32 vCPUs (AMD EPYC).", "r²SCAN phonons and stiffness of the unstrained crystal, in VASP (20 atoms): 211 s on 32 vCPUs (AMD EPYC)."]}